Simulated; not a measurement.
{"series": "Single impacts of Ar at 15 eV on bare faces of the class: oxide, along the normal, aimed at a point 0.1 Å from the highest atom", "what_changes": "the material or face, and with it the cell", "about": "These values are gathered from the members' own records, and the series may have further members that aren't given here. A pair of members is compared in the methods that have both. The methods disagree on it if two put it in opposite orders, each by more than any stated margin, and it's otherwise too close to tell if one is within that margin. Signs are counted likewise. A percentage is null where the mean size is within the margin. Agreement between methods doesn't show that they're right.", "quantities": [{"quantity": "the share of its energy that the projectile takes away, in %", "methods_and_checks": ["Each value is from one trajectory of a neutral atom into a slab at rest, by Born–Oppenheimer dynamics in VASP in the functional that is named. It hasn't been checked against measurements. The periodic cells are small, which can change what leaves and the damage. Such cells were tested against much larger ones with Ar, on a learned potential. Where either cell lost an atom off its top, both lost as many in about 70%. The counts of broken bonds differed by 28% of their mean. Bonds are judged by distance."], "members": [{"member": "bare MgO(100)", "note": "In r²SCAN: The Ar is reflected, and keeps 3.75 eV (25.0% of its energy). Nothing else leaves within 205 fs. No bond is left broken or new. Its own record lists a doubt.", "r²SCAN": 25.0}, {"member": "bare amorphous Al₂O₃", "note": "In r²SCAN: The Ar is reflected, and keeps 0.15 eV (1.0% of its energy). Nothing else leaves within 376 fs. Once relaxed, atoms of the slab that have moved by over 1 Å: 1 Al and 3 O (the deepest began 2.6 Å beneath the host's top). The furthest move is 2.74 Å. Bonds between its remaining atoms that are broken: 3 Al–O. New ones: 6 Al–O (1.79 to 2.06 Å). Its own record lists a doubt.", "r²SCAN": 1.0}, {"member": "bare amorphous InGaZnO₄", "note": "In r²SCAN: The Ar hasn't left by the end, when it's 1.3 Å above the host's top, with 0.0 eV of kinetic energy. Once relaxed it lies 1.0 Å above the host's top, 3.12 Å from the nearest In. Nothing leaves within 701 fs. Once relaxed, atoms of the slab that have moved by over 1 Å: 1 Ga and 2 O (the deepest began 2.6 Å beneath the host's top). The furthest move is 2.49 Å. Bonds between its remaining atoms that are broken: 1 In–O and 1 Ga–O. New ones: 1 Zn–O, 1 In–O and 1 Ga–O (1.95 to 2.20 Å). Its own record lists a doubt."}, {"member": "bare monoclinic HfO₂(-111)", "note": "In r²SCAN: The Ar is reflected, and keeps 1.26 eV (8.4% of its energy). Nothing else leaves within 229 fs. Once relaxed, atoms of the slab that have moved by over 1 Å: 3 O (the deepest began 4.6 Å beneath the host's top), of which 1 took a like atom's place. The furthest move is 2.36 Å. Bonds between its remaining atoms that are broken: 2 Hf–O. New ones: 4 Hf–O (2.15 to 2.34 Å).", "r²SCAN": 8.4}]}, {"quantity": "the projectile's greatest depth beneath the host's highest atom, in Å", "methods_and_checks": ["Each value is from one trajectory of a neutral atom into a slab at rest, by Born–Oppenheimer dynamics in VASP in the functional that is named. It hasn't been checked against measurements."], "members": [{"member": "bare MgO(100)", "note": "Its own record lists a doubt.", "r²SCAN": -1.0}, {"member": "bare amorphous Al₂O₃", "note": "Its own record lists a doubt.", "r²SCAN": -0.46}, {"member": "bare amorphous InGaZnO₄", "note": "Its own record lists a doubt.", "r²SCAN": -0.69}, {"member": "bare monoclinic HfO₂(-111)", "r²SCAN": -0.97}]}, {"quantity": "the greatest kinetic energy of any of the slab's atoms, in eV", "methods_and_checks": ["Each value is from one trajectory of a neutral atom into a slab at rest, by Born–Oppenheimer dynamics in VASP in the functional that is named. It hasn't been checked against measurements."], "members": [{"member": "bare MgO(100)", "note": "Its own record lists a doubt.", "r²SCAN": 4.53}, {"member": "bare amorphous Al₂O₃", "note": "Its own record lists a doubt.", "r²SCAN": 7.44}, {"member": "bare amorphous InGaZnO₄", "note": "Its own record lists a doubt.", "r²SCAN": 8.15}, {"member": "bare monoclinic HfO₂(-111)", "r²SCAN": 3.62}]}, {"quantity": "the potential energy at the step with the greatest force on the projectile, in eV", "methods_and_checks": ["Single points in VASP on structures from one r²SCAN trajectory for each member, counted from the slab at rest and the projectile far away. All the methods share those structures, and what an impact leaves is partly chance, so their agreement doesn't make a jump between members a trend. No such energy has been checked against a measurement."], "members": [{"member": "bare MgO(100)", "note": "Its own record lists a doubt.", "r²SCAN": 6.1, "r²SCAN+rVV10": 5.95, "PBEsol": 5.75, "RPBE": 6.56}, {"member": "bare amorphous Al₂O₃", "note": "Its own record lists a doubt.", "r²SCAN": 5.46, "r²SCAN+rVV10": 5.37, "PBEsol": 5.13, "RPBE": 5.79, "HSE06": 5.45}, {"member": "bare amorphous InGaZnO₄", "note": "Its own record lists a doubt.", "r²SCAN": 7.17, "r²SCAN+rVV10": 7.05, "PBEsol": 6.54, "RPBE": 7.49}, {"member": "bare monoclinic HfO₂(-111)", "r²SCAN": 6.6, "r²SCAN+rVV10": 6.47, "PBEsol": 6.18, "RPBE": 6.99}], "agreement": {"margin": 0.2, "all methods": {"on_each_member's_sign": {"agree": 4, "disagree": 0}, "on_each_pair's_order": {"agree": 6, "disagree": 0}}, "r²SCAN+rVV10 against r²SCAN": {"on_each_member's_sign": {"agree": 4, "disagree": 0}, "on_each_pair's_order": {"agree": 6, "disagree": 0}, "mean_difference": -0.122, "mean_absolute_difference_as_percent_of_the_mean_size": 1.9, "mean_absolute_difference_in_changes_between_members_as_percent_of_their_mean_size": 3.4}, "PBEsol against r²SCAN": {"on_each_member's_sign": {"agree": 4, "disagree": 0}, "on_each_pair's_order": {"agree": 6, "disagree": 0}, "mean_difference": -0.432, "mean_absolute_difference_as_percent_of_the_mean_size": 6.8, "mean_absolute_difference_in_changes_between_members_as_percent_of_their_mean_size": 17.2}, "RPBE against r²SCAN": {"on_each_member's_sign": {"agree": 4, "disagree": 0}, "on_each_pair's_order": {"agree": 6, "disagree": 0}, "mean_difference": 0.375, "mean_absolute_difference_as_percent_of_the_mean_size": 5.9, "mean_absolute_difference_in_changes_between_members_as_percent_of_their_mean_size": 8.5}}}, {"quantity": "the lasting energy of the relaxed slab and of all that left it, in eV", "methods_and_checks": ["Single points in VASP on structures from one r²SCAN trajectory for each member, counted from the slab at rest and the projectile far away. All the methods share those structures, and what an impact leaves is partly chance, so their agreement doesn't make a jump between members a trend. No such energy has been checked against a measurement. The periodic cells are small, which can change what leaves and the damage. Such cells were tested against much larger ones with Ar, on a learned potential. Where either cell lost an atom off its top, both lost as many in about 70%. The counts of broken bonds differed by 28% of their mean. Bonds are judged by distance."], "members": [{"member": "bare MgO(100)", "note": "No bond is left broken or new. Its own record lists a doubt."}, {"member": "bare amorphous Al₂O₃", "note": "Its own record lists a doubt.", "r²SCAN": 1.88, "r²SCAN+rVV10": 1.82, "PBEsol": 1.65, "RPBE": 1.95}, {"member": "bare amorphous InGaZnO₄", "note": "Its own record lists a doubt.", "r²SCAN": 0.75, "r²SCAN+rVV10": 0.45, "PBEsol": 0.71, "RPBE": 2.14}, {"member": "bare monoclinic HfO₂(-111)", "r²SCAN": 1.97, "r²SCAN+rVV10": 1.79, "PBEsol": 1.74, "RPBE": 2.44}], "agreement": {"margin": 0.3, "all methods": {"on_each_member's_sign": {"agree": 3, "disagree": 0}, "on_each_pair's_order": {"agree": 0, "disagree": 0, "too_close_to_tell": 3}}, "r²SCAN+rVV10 against r²SCAN": {"on_each_member's_sign": {"agree": 3, "disagree": 0}, "on_each_pair's_order": {"agree": 2, "disagree": 0, "too_close_to_tell": 1}, "mean_difference": -0.18, "mean_absolute_difference_as_percent_of_the_mean_size": 11.7, "mean_absolute_difference_in_changes_between_members_as_percent_of_their_mean_size": 19.7}, "PBEsol against r²SCAN": {"on_each_member's_sign": {"agree": 3, "disagree": 0}, "on_each_pair's_order": {"agree": 2, "disagree": 0, "too_close_to_tell": 1}, "mean_difference": -0.167, "mean_absolute_difference_as_percent_of_the_mean_size": 10.9, "mean_absolute_difference_in_changes_between_members_as_percent_of_their_mean_size": 15.6}, "RPBE against r²SCAN": {"on_each_member's_sign": {"agree": 3, "disagree": 0}, "on_each_pair's_order": {"agree": 0, "disagree": 0, "too_close_to_tell": 3}, "mean_difference": 0.643, "mean_absolute_difference_as_percent_of_the_mean_size": 42.0, "mean_absolute_difference_in_changes_between_members_as_percent_of_their_mean_size": 108.2}}}]}